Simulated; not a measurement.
{"property": "how strain changes a point defect's energies", "host": "cuprite Cu2O", "formula": "Cu2O", "defect": "a vacancy of Cu paired with a vacancy of Cu", "symbol": "v_Cu–v_Cu", "method": "Plane-wave PAW DFT, in a supercell of 120 sites with one k-point away from Γ, Gaussian smearing of 0.01 eV and no symmetry, at 0 K and without vibrations, dispersion or spin–orbit coupling. Each charge starts from its own lowest site, structure and spin, which a search of many sites, rebonded shapes and random moves had found in r²SCAN and HSE06, without strain and with an older build. HSE06 relaxed the atoms to 0.005 eV/Å without strain, and to 0.01 at each strain of the series. DD-r²SCAN, r²SCAN and HSEsol each moved the atoms again, without strain. Each method has its own lattice and elastic constants, and its cutoff's middle is 510 eV in HSE06, 570 eV in DD-r²SCAN, 570 eV in r²SCAN and 570 eV in HSEsol. DD-r²SCAN is a dielectric-dependent global hybrid on r²SCAN, whose 12.1% of exact exchange is the inverse of r²SCAN's optical permittivity. Each relaxed cell was searched for lower electronic states, with an open shell's net spin held. A strained one starts from the unstrained structure and magnetic order, so another form may come lower under strain. Dipoles come from the stress less the perfect supercell's, averaged over the defect's own symmetry.", "known_error": "Against measurements, and as a share of their mean size, HSE06 missed the volumes of 12 dopants in Si, Ge, GaAs and diamond by 20% on average, the pressure shifts of 16 levels in Si, Ge, GaAs and InP by 19%, and the traceless dipoles of 6 defects in Si and diamond by 26%, with every clear sign right. Most of those levels' shifts are largely the band's own. No other host was checked, and so no oxide or nitride.", "definitions": "Strain and stress are positive in tension. The conventional cell's a lies along x and its b in the plane of x and y, and tensors are listed as xx, yy, zz, yz, xz and xy. The elastic dipole is minus the formation energy's slope in the strain, with the atoms' chemical potentials fixed. The relaxation volume is that energy's slope in the pressure, where 1 Å³ is 6.24 meV/GPa. It's the crystal's change of volume at a fixed number of sites. An atom's listed neighbours are only its nearest, and may leave out bonds that are over about a tenth longer. So these volumes and the series leave out the new site that a vacancy's atom may take elsewhere, which its formation volume and enthalpy would include. Under biaxial strain the crystal is a film on the named plane with a free face, and under uniaxial stress a bar along the named direction with free sides, both by linear elasticity. Slopes are for the printed orientation under each equivalent plane or direction. The series takes at each sign the one that lowers the energy most, as if the defect could turn. The values hold only for the printed form and its copies under the host's symmetry. Any form on an unlike site or along an unlike bond wasn't strained, though it can lie close in energy and have slopes of the other sign.", "notes": ["By the search it can also take the charge -2 and -1, at which it wasn't strained.", "All the methods share a supercell and k-point that needn't have the host's symmetry. Where an unpaired electron has nearly equal orbitals to choose from, that can pick one or turn the dipole.", "r²SCAN has no value for the charge 0, since its spin was shared out differently."], "host_crystal": {"space_group": "Pn-3m", "a_b_c_Å": {"HSE06": [4.282, 4.282, 4.282], "DD-r²SCAN": [4.249, 4.249, 4.249], "r²SCAN": [4.247, 4.247, 4.247], "HSEsol": [4.227, 4.227, 4.227]}, "volume_per_atom_Å3": {"HSE06": 13.08, "DD-r²SCAN": 12.78, "r²SCAN": 12.77, "HSEsol": 12.59}, "bulk_modulus_GPa": {"HSE06": 114, "DD-r²SCAN": 126, "r²SCAN": 128, "HSEsol": 129}, "elastic_constants_in_HSE06_GPa": {"C11": 127, "C12": 108, "C44": 13}, "band_gap_eV": {"HSE06": 1.97, "DD-r²SCAN": 1.83, "r²SCAN": 0.79, "HSEsol": 2.05}, "gap_under_pressure_meV_per_GPa": {"HSE06": 23.9, "DD-r²SCAN": 20.7, "r²SCAN": 18.2, "HSEsol": 23.0}}, "states": [{"charge": 0, "net_spin_μB": 2, "structure_in_HSE06": {"point_group_within_0.04_Å": "222", "in_words": "A site of Cu, which in the perfect crystal has 2 neighbours at a mean 1.85 Å, is empty, with 2 O at 1.80 to 1.81 Å from its middle. A second has the same distances. The largest moments, in μB, are 0.34 on Cu, 0.33 on Cu, 0.33 on Cu and 0.31 on Cu.", "nearest_atoms_Å": ["O 0.05 1.07 -2.10", "O 2.10 -1.07 -0.04", "O -0.06 1.07 2.10", "O -2.11 -1.09 0.05", "Cu 0.94 2.08 1.00", "Cu 1.00 -2.08 0.95", "Cu -1.00 -2.10 -0.94", "Cu -0.95 2.09 -1.00"]}, "elastic_dipole_eV": {"HSE06": [-9.8, -9.3, -9.8, 0.0, -1.1, 0.0], "DD-r²SCAN": [-14.5, -13.7, -14.5, 0.0, -0.9, 0.0], "HSEsol": [-13.4, -12.8, -13.4, 0.0, -1.2, 0.0]}, "relaxation_volume_Å3": {"HSE06": -13.6, "DD-r²SCAN": -18.1, "HSEsol": -16.4}, "slopes_of_the_formation_energy": {"meV_per_%_of_biaxial_strain": {"(0 0 1), (1 0 0)": {"HSE06": 24, "DD-r²SCAN": 29, "HSEsol": 28}, "(0 1 0)": {"HSE06": 39, "DD-r²SCAN": 50, "HSEsol": 45}}, "meV_per_%_of_strain_under_uniaxial_stress": {"[1 1 0], [1 -1 0], [0 1 1], [0 1 -1]": {"HSE06": 8, "DD-r²SCAN": 8, "HSEsol": 9}, "[1 0 1]": {"HSE06": 28, "DD-r²SCAN": 28, "HSEsol": 30}, "[1 0 -1]": {"HSE06": -1, "DD-r²SCAN": 1, "HSEsol": -3}}}}], "agreement_of_the_methods": "Each of the defect's volumes and slopes has 3 methods. Of the 5 that aren't close to zero, they agree on every sign, and their range is a median 16% of the largest size.", "series_in_HSE06": {"hydrostatic_pressure": {"volume_change_%": [-1.5, 0.0, 1.5], "pressure_GPa": [1.77, 0.0, -1.64], "band_gap_eV": [2.007, 1.966, 1.925], "charge_0": {"change_in_formation_energy_meV": [-176, 0, 114], "mean_distance_from_an_empty_site_of_Cu_to_its_neighbours_Å": [1.711, 1.805, 1.913]}}, "biaxial_strain_on_(0 0 1)_unless_another_is_named": {"strain_%": [-2.0, -1.0, 0.0, 1.0, 2.0], "stress_GPa": [-1.04, -0.52, 0.0, 0.51, 1.02], "volume_change_per_unit_strain": 0.3, "band_gap_eV": [1.921, 1.945, 1.966, 1.904, 1.847], "charge_0": {"plane": ["(0 1 0)", "(0 1 0)", null, "(0 0 1)", "(0 0 1)"], "change_in_formation_energy_meV": [-97, -44, 0, 17, 24], "mean_distance_from_an_empty_site_of_Cu_to_its_neighbours_Å": [1.786, 1.795, 1.805, 1.832, 1.86]}}, "uniaxial_stress_along_[1 1 0]_unless_another_is_named": {"strain_%": [-1.0, 0.0, 1.0], "stress_GPa": [-0.35, 0.0, 0.35], "volume_change_per_unit_strain": 0.1, "band_gap_eV": [1.945, 1.966, 1.945], "charge_0": {"direction": ["[1 0 1]", null, "[1 0 -1]"], "change_in_formation_energy_meV": [-29, 0, 0], "mean_distance_from_an_empty_site_of_Cu_to_its_neighbours_Å": [1.8, 1.805, 1.807]}}}, "run_times": ["HSE06 relaxation and search for lower states of the perfect supercell, in the DFT code (120 atoms): 37 s on one H200.", "HSE06 relaxation and search for lower states, in the DFT code (118 atoms): 54 s on one H200.", "HSE06 relaxations and searches for lower states under strain of the perfect supercell, in the DFT code, 4 runs (120 atoms): 62 to 123 s each on one H200.", "HSE06 relaxations and searches for lower states under strain of the perfect supercell, in the DFT code (120 atoms): 118 s on one H100.", "HSE06 relaxations and searches for lower states under strain, in the DFT code (118 atoms): 245 s on one H200.", "DD-r²SCAN relaxation and search for lower states of the perfect supercell, in the DFT code (120 atoms): 50 s on one H100.", "DD-r²SCAN relaxation and search for lower states, in the DFT code (118 atoms): 77 s on one H200.", "r²SCAN relaxation and search for lower states of the perfect supercell, in the DFT code (120 atoms): 319 s on 8 vCPUs (AMD EPYC).", "r²SCAN relaxation and search for lower states, in the DFT code (118 atoms): 972 s on 8 vCPUs (AMD EPYC).", "HSEsol relaxation and search for lower states of the perfect supercell, in the DFT code (120 atoms): 57 s on one H200.", "HSEsol relaxation and search for lower states, in the DFT code (118 atoms): 68 s on one H200."]}